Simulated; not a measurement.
{"property": "nucleation of a metal on a surface: a small cluster, flat against heaped", "metal": "Sb", "atoms": 5, "substrate": "bare Si(100), with buckled dimers (p(2×2))", "series": ["Sb clusters on bare Si(100), with buckled dimers (p(2×2)), by the number of atoms", "Clusters of 5 atoms on bare Si(100), with buckled dimers (p(2×2)), by the metal", "Clusters of 5 Sb atoms, by the substrate"], "slab": "The slab was cut from the bulk crystal, with 7 atomic layers and an H-capped back. The lowest 2 layers and their H are held. Its cell has 72 atoms. The p(2×2) buckling stands in for the real face's closely related c(4×2).", "method": "Plane-wave PAW DFT, with a dipole correction, a 2×2 k-mesh shifted off Γ and 0.03 eV of Gaussian smearing, from which the energies are extrapolated to none. r²SCAN+rVV10 (cutoff 510 eV) chose the structures. PBEsol (510 eV) and rev-vdW-DF2 (510 eV) relaxed those again wherever they give a value, with no wider search. All are on r²SCAN+rVV10's lattice. In the DFT code each final energy had a search for lower electronic states with collinear spins, which doesn't try every magnetic order. There is no spin–orbit, zero-point or thermal term, and no vibrations were calculated. The free atom is in each method's lowest state, which needn't be the real atom's.", "search": "The learned potentials PET-MAD-S v1.6.0 and PET-OMat-S v1.0.0 (with D3) and a third one relaxed 510 random, grown and altered starts, and any that split or came within 4.3 Å of its periodic image was dropped. r²SCAN+rVV10 at 450 eV on a 1×1 k-mesh shifted off Γ began to relax 25 of their low structures, and went on with 8, of which 4 had the full settings. A potential also chose some of the relaxations' steps, but every structure here ends on DFT's own forces (at most 0.06 eV/Å, or 0.08 in the other relaxed methods). In PBEsol and rev-vdW-DF2 the lone adatom is a lower one, at another site or spin than the one that is printed, from a separate search for its diffusion in the same cell. The clusters had no such search, so that is left out of the agreement on the binding's sign.", "definitions": "A cluster is heaped if an atom sits on top of others, or stands over 1.2 Å above one and clearly further from the slab, so an upright one counts. Any other is called flat, and can be tilted, puckered or even three-dimensional. Either may be a saddle. One under which a bond of the slab has parted counts apart, as reacted. Reactions, alloying and defects weren't searched for. But for their difference, the energies are of the lower of flat and heaped, and a positive binding is a gain.", "known_errors": "This method missed our own marks against measurements. In r²SCAN+rVV10, dimers' binding on metals had a median error of 47% (0.09 eV; always guessing the measured median gives 34%), too strong in 6 of 14, with the right sign in 10 of 11 changes over 0.1 eV. Lone atoms' binding, nearly all on metals, had a median error of 26% (0.53 eV; always guessing the measured median gives 15%), too strong in 21 of 26, with the right sign in 48 of 62 changes over 0.1 eV. Whether the flat cluster of six is the lower gave the observed wetting in 50 of 59 pairs, and wrongly said 'wets' in 9 and 'does not wet' in 0, while guessing that metals alone are wetted gets 50. No nitride, silica or passivated face was among these. A search of twice the effort from another seed, on 25 random pairs of this sort, ended over 0.1 eV lower for 8 of 129 structures and as much higher for 1 (by at most 1.2 eV, or 11% of that one's binding against free atoms). It found 6 forms that the first hadn't, and missed 3. With a denser mesh (and a metal one layer thicker) or a wider sheet, the binding per atom of 12 clusters of four against free atoms moved by at most 0.09 eV (2%). Heaped less flat moved by at most 0.11 eV (10% of its mean size), but for one case whose new search missed the lowest heap, by 2.0 eV.", "doubts": ["Some of these results are doubtful; see the notes after them."], "energies_eV": {"heaped less flat, for the whole cluster (positive if flat is lower)": {"r²SCAN+rVV10": 0.63, "PBEsol": 0.31, "rev-vdW-DF2": 0.43}, "binding per atom, against lone adatoms": {"r²SCAN+rVV10": 0.42, "PBEsol": 0.28, "rev-vdW-DF2": 0.45}, "binding of the last atom, against a lone adatom": {"r²SCAN+rVV10": -0.1, "PBEsol": -0.51, "rev-vdW-DF2": -0.14}, "binding per atom, against free atoms": {"r²SCAN+rVV10": 3.42, "PBEsol": 3.56, "rev-vdW-DF2": 3.42}, "binding against two clusters, of 3 and 2 atoms": {"r²SCAN+rVV10": -0.36, "PBEsol": -0.61, "rev-vdW-DF2": -0.4}}, "agreement_on_the_sign": {"heaped less flat, for the whole cluster (positive if flat is lower)": "all 3 methods agree"}, "structures_in_r²SCAN+rVV10": {"surface_cell_ang": [[10.87, 0.0], [0.0, 10.87]], "flat": {"shape": "planar", "raised_atoms": 0, "distances_between_neighbours_ang": [2.82, 2.85, 2.92, 2.94], "each_atom's_nearest_in_the_slab_ang": ["Si 2.59", "Si 2.64", "Si 2.64", "Si 2.58", "Si 2.69, Si 2.74"], "heights_over_the_clean_slab's_highest_atom_but_H_ang": [2.03, 2.23, 2.08, 1.93, 1.8], "largest_move_of_a_slab_atom_but_H_ang": 0.63, "atoms'_Hirshfeld_moments_muB": [0.1, 0.0, 0.0, 0.7, 0.0], "moment_of_the_cell_muB": 1.0, "highest_filled_and_lowest_empty_level_on_the_mesh_from_the_vacuum_eV": [-5.17, -4.27], "binding_within_the_cluster_lifted_off_and_frozen_eV": 7.65, "binding_of_that_frozen_cluster_to_the_slab_eV": 9.46, "distance_to_its_periodic_image_ang": 6.3, "atoms_from_its_middle_ang": ["Sb 1.25 0.97 0.01", "Sb 0.08 -1.62 0.22", "Sb -1.04 2.82 0.07", "Sb -2.95 0.75 -0.08", "Sb 2.65 -2.93 -0.21"], "nearest_slab_atoms_ang": ["Si -4.16 1.40 -2.27", "Si 2.09 0.45 -2.38", "Si -1.45 3.97 -2.27", "Si -0.40 -2.25 -2.30", "Si 1.32 -3.91 -2.33", "Si 3.67 -1.37 -2.23"]}, "heaped": {"shape": "three-dimensional", "raised_atoms": 1, "distances_between_neighbours_ang": [2.87, 2.87, 2.9, 2.93, 2.96], "each_atom's_nearest_in_the_slab_ang": ["Si 2.58", "Si 2.70", "Si 2.62, Si 2.62", "Si 3.92", "Si 2.56"], "heights_over_the_clean_slab's_highest_atom_but_H_ang": [2.14, 2.27, 2.01, 3.22, 1.84], "largest_move_of_a_slab_atom_but_H_ang": 0.58, "atoms'_Hirshfeld_moments_muB": [0.0, 0.0, 0.0, 0.0, 0.0], "moment_of_the_cell_muB": 1.0, "highest_filled_and_lowest_empty_level_on_the_mesh_from_the_vacuum_eV": [-4.96, -4.18], "binding_within_the_cluster_lifted_off_and_frozen_eV": 8.44, "binding_of_that_frozen_cluster_to_the_slab_eV": 8.04, "distance_to_its_periodic_image_ang": 6.5, "atoms_from_its_middle_ang": ["Sb -0.58 2.17 -0.15", "Sb 2.33 1.68 -0.03", "Sb -2.77 -2.23 -0.29", "Sb -0.72 -0.52 0.92", "Sb 1.73 -1.09 -0.45"], "nearest_slab_atoms_ang": ["Si 0.75 -0.41 -2.72", "Si -0.88 1.34 -2.58", "Si -2.01 -3.07 -2.64", "Si -3.64 -1.37 -2.60", "Si 3.22 2.31 -2.50"]}}, "lone_adatom": {"binding_against_the_free_atom_eV": {"r²SCAN+rVV10": 3.0, "PBEsol": 3.28, "rev-vdW-DF2": 2.97}, "in_r²SCAN+rVV10": {"each_atom's_nearest_in_the_slab_ang": ["Si 2.57, Si 2.59"], "heights_over_the_clean_slab's_highest_atom_but_H_ang": [1.91], "largest_move_of_a_slab_atom_but_H_ang": 0.46, "bader_charge_e": 0.05, "atoms'_Hirshfeld_moments_muB": [0.8], "moment_of_the_cell_muB": 1.0, "highest_filled_and_lowest_empty_level_on_the_mesh_from_the_vacuum_eV": [-5.07, -4.55]}}, "free_atom's_unpaired_electrons": {"r²SCAN+rVV10": 3.0, "PBEsol": 3.0, "rev-vdW-DF2": 3.0, "HSE06+D3(BJ)": 3.0}, "clean_slab_in_r²SCAN+rVV10": {"band_edges_from_the_vacuum_on_a_2x2_mesh_through_Gamma_eV": [-5.36, -4.98]}, "other_runs": "Those of the lone adatom, the clean slab and the other references are in this pair's record of two atoms, and each smaller cluster's in its own.", "notes_on_the_results": {"doubts": ["The lone adatom is only metastable. A separate search found one that stretches or opens a bond of the surface, and is more strongly bound by 0.18 eV in PBEsol (5% of its binding).", "The program questioned the state or energy of the lone adatom in HSE06+D3(BJ) (dispersion_reference_change), the flat cluster of 4 in HSE06+D3(BJ) (dispersion_reference_change), the heaped cluster of 4 in HSE06+D3(BJ) (dispersion_reference_change) and the clean slab in HSE06+D3(BJ) (dispersion_reference_change)."]}, "run_times": ["relaxations with a learned potential, and not DFT, 5 runs (77 atoms): 1 to 19 s each on one shared H100.", "search for a cluster's structures on the learned potential PET-MAD-S v1.6.0 (77 atoms): 476 s on 8 vCPUs (Intel Xeon).", "search for a cluster's structures on the learned potential PET-OMat-S v1.0.0 (77 atoms): 334 s on 8 vCPUs (Intel Xeon).", "r²SCAN+rVV10 points of a first look at a cluster, in the DFT code, 12 runs (77 atoms): 50 to 86 s each on 8 vCPUs (AMD EPYC, AMD EPYC 9755, Intel Xeon).", "r²SCAN+rVV10 points of a first look at a cluster (first steps chosen on PET-MAD-S v1.6.0, corrected to them), in the DFT code, 9 runs (77 atoms): 66 to 152 s each on 8 vCPUs (AMD EPYC, AMD EPYC 9755, Intel Xeon).", "r²SCAN+rVV10 points of a first look at a cluster (first steps chosen on PET-OMat-S v1.0.0, corrected to them), in the DFT code, 4 runs (77 atoms): 88 to 100 s each on 8 vCPUs (AMD EPYC, AMD EPYC 9755).", "r²SCAN+rVV10 points that relax a cluster, in the DFT code (77 atoms): 40 s on 8 vCPUs (AMD EPYC).", "r²SCAN+rVV10 points that relax a cluster (first steps chosen on PET-MAD-S v1.6.0, corrected to them), in the DFT code, 4 runs (77 atoms): 33 to 190 s each on 8 vCPUs (AMD EPYC, Intel Xeon).", "r²SCAN+rVV10 points that relax a cluster (first steps chosen on PET-OMat-S v1.0.0, corrected to them), in the DFT code (77 atoms): 90 s on 8 vCPUs (AMD EPYC).", "r²SCAN+rVV10 points that relax a cluster, with the search for lower states, in the DFT code, 2 runs (77 atoms): 102 to 1,669 s each on 16 vCPUs (AMD EPYC, Intel Xeon).", "r²SCAN+rVV10 points that relax a cluster, with the search for lower states (first steps chosen on PET-MAD-S v1.6.0, corrected to them), in the DFT code, 2 runs (77 atoms): 147 to 171 s each on 16 vCPUs (AMD EPYC).", "PBEsol points that relax a cluster, with the search for lower states, in the DFT code (77 atoms): 189 s on 16 vCPUs (AMD EPYC).", "rev-vdW-DF2 points that relax a cluster, with the search for lower states, in the DFT code (77 atoms): 219 s on 16 vCPUs (Intel Xeon).", "r²SCAN+rVV10 single points of a cluster lifted off its slab, with the search for lower states, in the DFT code, 2 runs (5 atoms): 92 to 118 s each on 8 vCPUs (AMD EPYC).", "PBEsol points that relax a cluster, with the search for lower states (first steps chosen on PET-MAD-S v1.6.0, corrected to them), in the DFT code (77 atoms): 121 s on 16 vCPUs (AMD EPYC).", "rev-vdW-DF2 points that relax a cluster, with the search for lower states (first steps chosen on PET-MAD-S v1.6.0, corrected to them), in the DFT code (77 atoms): 97 s on 16 vCPUs (AMD EPYC)."]}